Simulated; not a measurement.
{"material": "P2₁/c LaTaO₄(001) on F-43m GaSb(110)", "family": "junctions of semiconductors and insulators", "design": {"substrate": "GaSb", "film": "LaTaO4", "fit": 1}, "method": "One abrupt interface between two stoichiometric slabs in vacuum, at 0 K, with the film strained to the substrate. Indices are on the axes of each space group's standard setting. Each crystal was relaxed beforehand in r²SCAN+rVV10 in VASP. The learned potential PET-MAD ranked its faces and endings, and with D3 chose the arrangement, and but for magnetic metals and some other magnets set the film's thinning and inner displacements and each slab's far face, which DFT holds as they are. r²SCAN+rVV10 in our DFT code (PAW, 480 eV, dipole correction) relaxed up to 6 Å on each side of the interface, and the same atoms of each slab alone, for up to three pairs of endings. The values are those of the pair with the highest work of separation less the cost of its two cuts, which is the potential's less what the bare slabs gain in DFT. Band edges are those of the unstrained bulk crystals in HSE06, plus any spin–orbit shift from r²SCAN in VASP, lined up by the atoms' potentials in each slab's middle, and followed to the interface along any field there.", "check_against_measurements": {"summary": "The valence offsets were compared with published measurements on 103 pairs, whatever face was measured, and the conduction offsets on 40, many of them derived from measured gaps. They were 0.91 and 0.93 eV off (root mean square). Half of the valence offsets were within 0.38 eV, but 19 missed by over 1 eV, and the worst by 3.9 eV. Sorted afterwards, those with a face that is said to be made neutral by a partly filled plane, or with a warning of a field, did no better than predicting no change, and those with a gap of over 6 eV were about 1.2 eV off. The work and the dipole are unchecked. About a fifth of the library was added after this comparison: most of its magnets, ordered alloys and semimetals, every crystal of over 24 atoms, and those with Pr, Nd or a noble gas.", "properties": {"valence offset": {"bar": "missed, with a mean error in a change of 0.92 eV, against a bar of 0.35 and 1.76 for predicting no change", "least_change_taken_as_resolved": "0.95 eV"}, "conduction offset": {"bar": "missed, with a mean error in a change of 0.70 eV, against a bar of 0.35 and 1.42 for predicting no change", "least_change_taken_as_resolved": "0.95 eV"}}}, "known_limit": "Our DFT code often warns that a k-mesh, which is shifted off Γ, lacks the crystal's symmetry. For 107 bulk crystals with that warning, the HSE06 gaps were within 0.1 eV of VASP's. Its effect on the slabs is untested.", "warnings": ["Nothing tests how far the two crystals would react in time, or whether this interface could be grown. Other faces, endings or oxygen contents can give very different values."], "substrate": {"formula": "GaSb", "space_group": "F-43m", "lattice_lengths_A": [6.11, 6.11, 6.11], "face": "(110)", "cells_in_the_ending": 1, "outer_planes_before_relaxing": "GaSb, GaSb at 2.2 Å", "on_the_relaxed_bare_face": "each element's outermost atom lies at a depth of 0.0 Å for Sb and 0.8 Å for Ga", "hse06_gap_eV": 0.61, "r2scan_rvv10_gap_without_spin_orbit_coupling_eV": 0.49, "spin_orbit_coupling_included": true, "bare_ionisation_energy_eV": 4.57, "bare_electron_affinity_eV": 3.95}, "film": {"formula": "LaTaO4", "space_group": "P2_1/c", "lattice_lengths_A": [7.617, 5.561, 7.799], "face": "(001)", "cells_in_the_ending": 1, "outer_planes_before_relaxing": "O, La at 0.3 Å, O₂ at 0.8 Å, TaO at 1.2 Å", "on_the_relaxed_bare_face": "each element's outermost atom lies at a depth of 0.0 Å for O, 0.2 Å for La and 1.2 Å for Ta", "note": "The lattice lengths are the unstrained crystal's, and the bare levels the strained film's.", "hse06_gap_eV": 5.0, "r2scan_rvv10_gap_without_spin_orbit_coupling_eV": 3.98, "spin_orbit_coupling_included": true, "bare_ionisation_energy_eV": 6.76, "bare_electron_affinity_eV": 1.77}, "fit": "2 cells of LaTaO₄(001) on 3 of GaSb(110), with [100] along [1-1-2], in 79.2 Å² and 186 atoms; the film is strained by −1.8% and −4.9% in the plane and +4.0% along its normal", "values": {"valence_offset_eV": -3.39, "conduction_offset_eV": 0.99, "work_of_separation_J_per_m2": 0.46, "shortest_distance_across_A": 1.89, "interface_dipole_eV": -1.19, "alignment": "straddling (type I), with the lower conduction edge in GaSb and the higher valence edge in GaSb"}, "standard_errors": {}, "definitions": {"valence_offset_eV": "The film's valence edge less the substrate's.", "conduction_offset_eV": "The film's conduction edge less the substrate's.", "work_of_separation_J_per_m2": "The energy to part the interface into two relaxed slabs, with the film still strained.", "shortest_distance_across_A": "The shortest distance between an atom of the substrate and one of the film.", "interface_dipole_eV": "How far joining raises the film's levels against the substrate's, from where a common vacuum level puts them."}, "search": ["the learned potential PET-MAD, with D3's dispersion, relaxed 32 placings, and has a work of separation of 0.43 J/m² for this one", "GaSb ends, before relaxing and in one cell of its face, in GaSb, GaSb at 2.2 Å", "LaTaO₄ ends, before relaxing and in one cell of its face, in O, La at 0.3 Å, O₂ at 0.8 Å, TaO at 1.2 Å"], "other_endings": [], "bonding": "shortest distance across 1.89 Å (O–Ga, the film's atom first); contacts within 1.17 times their covalent radii and 0.7 Å of both atoms' shortest: O–Ga 1.3 per nm² at 1.89 Å, La–Sb 3.8 per nm² at 3.28–3.90 Å, Ta–Sb 1.3 per nm² at 3.31 Å, La–Ga 1.3 per nm² at 3.48 Å", "structure": {"cell_A": [[4.32, 6.11, 0.0], [-8.64, 6.11, 0.0], [0.0, 0.0, 56.0]], "symbols": "Ga Sb Ga Sb Ga Sb Ga Sb Ga Sb Ga Sb Ga Sb Ga Sb Ga Sb Ga Sb Ga Sb Ga Sb Ga Sb Ga Sb Ga Sb Ga Sb Ga Sb Ga Sb Ga Sb Ga Sb Ga Sb Ga Sb Ga Sb Ga Sb Ga Sb Ga Sb Ga Sb Ga Sb Ga Sb Ga Sb Ga Sb Ga Sb Ga Sb O La O O Ta O O Ta O O La O O La O O Ta O O Ta O O La O O La O O Ta O O Ta O O La O O La O O Ta O O Ta O O La O O La O O Ta O O Ta O O La O O La O O Ta O O Ta O O La O O La O O Ta O O Ta O O La O O La O O Ta O O Ta O O La O O La O O Ta O O Ta O O La O O La O O Ta O O Ta O O La O", "substrate_atoms": 66, "positions_from_the_learned_potential_A": [[-0.01, 6.57, 7.32], [-2.17, 7.85, 6.54], [-2.16, 9.14, 8.88], [-4.32, 4.57, 9.01], [-4.32, 6.12, 11.15], [-2.16, 7.66, 11.12], [-2.16, 9.16, 13.3], [-4.32, 10.69, 13.3], [-4.32, 6.11, 15.46], [-2.16, 7.64, 15.46], [-2.16, 9.16, 17.62], [-4.32, 10.69, 17.62], [-4.32, 6.11, 19.78], [-2.16, 7.64, 19.78], [-2.16, 9.16, 21.94], [-4.32, 10.69, 21.94], [-4.29, 6.04, 24.22], [-2.17, 7.67, 24.16], [-2.04, 9.12, 26.45], [-4.26, 10.62, 26.16], [-4.45, 6.52, 28.84], [-2.08, 7.71, 28.77], [-4.33, 6.57, 7.32], [-6.49, 7.85, 6.54], [-6.48, 9.14, 8.88], [-4.32, 10.68, 9.01], [0.0, 0.01, 11.15], [-6.48, 7.66, 11.12], [-6.48, 9.16, 13.3], [0.0, 4.58, 13.3], [0.0, 0.0, 15.46], [-6.48, 7.64, 15.46], [2.16, 3.05, 17.62], [0.0, 4.58, 17.62], [0.0, 0.0, 19.78], [-6.48, 7.64, 19.78], [-6.48, 9.16, 21.94], [0.0, 4.58, 21.94], [0.0, 0.02, 24.06], [-6.45, 7.59, 24.03], [2.17, 3.1, 26.08], [-0.06, 4.5, 26.09], [-0.0, 0.48, 27.68], [-6.56, 8.03, 28.37], [-0.01, 0.46, 7.32], [-2.17, 1.74, 6.54], [-2.16, 3.03, 8.88], [0.0, 4.57, 9.01], [0.0, 6.12, 11.15], [-2.16, 1.55, 11.12], [-2.16, 3.05, 13.3], [-4.32, 4.58, 13.3], [0.0, 6.11, 15.46], [2.16, 7.64, 15.46], [-2.16, 3.05, 17.62], [-4.32, 4.58, 17.62], [0.0, 6.11, 19.78], [2.16, 7.64, 19.78], [-2.16, 3.05, 21.94], [-4.32, 4.58, 21.94], [-0.03, 6.15, 24.04], [2.14, 7.65, 24.09], [-2.27, 3.04, 26.29], [-4.33, 4.7, 26.56], [-0.03, 6.37, 27.86], [-2.2, 1.57, 28.51], [-7.49, 6.54, 49.46], [-0.83, 3.28, 49.24], [1.63, 4.32, 48.95], [-0.56, 5.56, 48.85], [1.23, 6.0, 48.29], [2.85, 6.95, 48.63], [-4.11, 10.7, 47.58], [-8.2, 6.5, 47.72], [0.27, 2.36, 47.42], [-6.33, 6.76, 47.21], [-6.21, 9.26, 46.94], [1.48, 5.46, 46.49], [0.03, 0.34, 45.61], [-1.13, 2.47, 45.34], [-0.88, 5.25, 44.97], [1.0, 3.43, 44.82], [0.95, 5.38, 44.55], [1.15, 7.28, 44.41], [2.74, 5.0, 43.81], [-4.15, 11.9, 43.56], [-6.59, 6.41, 43.41], [-0.24, 1.5, 43.26], [-6.48, 8.68, 42.92], [0.34, 5.38, 42.57], [-4.1, 11.44, 41.7], [-1.6, 2.02, 41.35], [0.79, 3.09, 41.02], [-1.5, 4.3, 40.86], [0.38, 4.92, 40.72], [2.13, 5.7, 40.47], [-4.89, 9.49, 39.83], [-4.75, 11.41, 39.58], [-0.48, 1.17, 39.44], [-7.22, 5.51, 39.29], [-6.99, 8.13, 38.95], [0.55, 4.28, 38.6], [3.44, 5.18, 37.73], [2.35, 7.45, 37.38], [-1.74, 3.96, 37.04], [0.16, 2.19, 36.89], [0.11, 4.16, 36.75], [0.25, 6.08, 36.5], [1.91, 3.76, 35.9], [-5.01, 10.71, 35.74], [-3.15, 11.32, 35.5], [3.15, 6.37, 35.34], [-7.33, 7.53, 34.95], [-0.56, 4.07, 34.73], [-4.89, 10.18, 33.81], [1.88, 6.94, 33.37], [-0.15, 1.81, 33.15], [-2.4, 3.14, 32.93], [-0.48, 3.68, 32.62], [1.27, 4.45, 32.79], [-5.84, 8.32, 31.72], [-5.49, 10.19, 32.01], [2.91, 5.9, 31.46], [-3.77, 10.38, 31.35], [-7.99, 6.94, 31.1], [-0.31, 3.0, 30.9], [-3.17, 3.49, 49.46], [-5.15, 6.34, 49.24], [-2.69, 7.37, 48.95], [-4.88, 8.61, 48.85], [-3.09, 9.05, 48.29], [-1.47, 10.01, 48.63], [0.21, 7.64, 47.58], [-3.88, 3.44, 47.72], [-4.05, 5.41, 47.42], [-2.01, 3.71, 47.21], [-1.89, 6.21, 46.94], [-2.84, 8.52, 46.49], [-4.29, 3.4, 45.61], [-5.45, 5.52, 45.34], [-5.2, 8.31, 44.97], [-3.32, 6.49, 44.82], [-3.37, 8.43, 44.55], [-3.17, 10.34, 44.41], [-1.58, 8.06, 43.81], [0.17, 8.84, 43.56], [-2.27, 3.35, 43.41], [-4.56, 4.56, 43.26], [-2.16, 5.63, 42.92], [-3.98, 8.43, 42.57], [0.22, 8.39, 41.7], [-5.92, 5.08, 41.35], [-3.53, 6.14, 41.02], [-5.82, 7.36, 40.86], [-3.94, 7.97, 40.72], [-2.19, 8.75, 40.47], [-0.57, 6.44, 39.83], [-0.43, 8.36, 39.58], [-4.8, 4.22, 39.44], [-2.9, 2.45, 39.29], [-2.67, 5.07, 38.95], [-3.77, 7.34, 38.6], [-0.88, 8.24, 37.73], [-1.97, 10.51, 37.38], [-6.06, 7.02, 37.04], [-4.16, 5.24, 36.89], [-4.21, 7.22, 36.75], [-4.07, 9.14, 36.5], [-2.44, 6.84, 35.87], [-0.69, 7.64, 35.71], [1.16, 8.23, 35.48], [-1.15, 9.43, 35.33], [-2.94, 4.44, 34.95], [-4.88, 7.2, 34.58], [-0.65, 7.13, 33.78], [-2.4, 10.04, 33.37], [-4.34, 4.97, 33.05], [-6.7, 6.21, 32.9], [-4.79, 6.76, 32.66], [-3.09, 7.62, 32.56], [-1.52, 5.29, 31.8], [-1.18, 7.21, 31.92], [-1.21, 9.12, 31.64], [0.57, 7.32, 31.35], [-3.5, 3.81, 31.01], [-4.62, 5.97, 30.64]], "relaxed_positions_A": [[-0.01, 6.57, 7.32], [-2.17, 7.85, 6.54], [-2.16, 9.14, 8.88], [-4.32, 4.57, 9.01], [-4.32, 6.12, 11.15], [-2.16, 7.66, 11.12], [-2.16, 9.16, 13.3], [-4.32, 10.69, 13.3], [-4.32, 6.11, 15.46], [-2.16, 7.64, 15.46], [-2.16, 9.16, 17.62], [-4.32, 10.69, 17.62], [-4.32, 6.11, 19.78], [-2.16, 7.64, 19.78], [-2.16, 9.16, 21.94], [-4.32, 10.69, 21.94], [-4.28, 6.03, 24.22], [-2.17, 7.67, 24.17], [-2.03, 9.12, 26.43], [-4.24, 10.63, 26.18], [-4.45, 6.54, 28.84], [-2.07, 7.69, 28.75], [-4.33, 6.57, 7.32], [-6.49, 7.85, 6.54], [-6.48, 9.14, 8.88], [-4.32, 10.68, 9.01], [0.0, 0.01, 11.15], [-6.48, 7.66, 11.12], [-6.48, 9.16, 13.3], [0.0, 4.58, 13.3], [0.0, 0.0, 15.46], [-6.48, 7.64, 15.46], [2.16, 3.05, 17.62], [0.0, 4.58, 17.62], [0.0, 0.0, 19.78], [-6.48, 7.64, 19.78], [-6.48, 9.16, 21.94], [0.0, 4.58, 21.94], [0.01, 0.02, 24.06], [-6.43, 7.59, 24.02], [2.18, 3.1, 26.05], [-0.04, 4.48, 26.11], [0.0, 0.5, 27.68], [-6.55, 8.08, 28.38], [-0.01, 0.46, 7.32], [-2.17, 1.74, 6.54], [-2.16, 3.03, 8.88], [0.0, 4.57, 9.01], [0.0, 6.12, 11.15], [-2.16, 1.55, 11.12], [-2.16, 3.05, 13.3], [-4.32, 4.58, 13.3], [0.0, 6.11, 15.46], [2.16, 7.64, 15.46], [-2.16, 3.05, 17.62], [-4.32, 4.58, 17.62], [0.0, 6.11, 19.78], [2.16, 7.64, 19.78], [-2.16, 3.05, 21.94], [-4.32, 4.58, 21.94], [-0.04, 6.14, 24.05], [2.14, 7.64, 24.09], [-2.27, 3.04, 26.27], [-4.32, 4.7, 26.58], [-0.0, 6.34, 27.9], [-2.2, 1.62, 28.52], [-7.5, 6.54, 49.45], [-0.83, 3.28, 49.23], [1.63, 4.31, 48.94], [-0.56, 5.56, 48.84], [1.23, 5.99, 48.28], [2.85, 6.95, 48.62], [-4.12, 10.69, 47.57], [-8.2, 6.49, 47.71], [0.27, 2.36, 47.41], [-6.34, 6.76, 47.2], [-6.21, 9.26, 46.93], [1.48, 5.46, 46.48], [0.03, 0.34, 45.61], [-1.13, 2.47, 45.33], [-0.88, 5.25, 44.96], [0.99, 3.43, 44.81], [0.94, 5.38, 44.55], [1.15, 7.28, 44.4], [2.74, 5.0, 43.8], [-4.15, 11.9, 43.55], [-6.59, 6.4, 43.41], [-0.24, 1.5, 43.25], [-6.48, 8.68, 42.91], [0.34, 5.38, 42.56], [-4.1, 11.44, 41.7], [-1.6, 2.02, 41.34], [0.79, 3.09, 41.01], [-1.5, 4.3, 40.86], [0.38, 4.91, 40.71], [2.13, 5.7, 40.46], [-4.9, 9.49, 39.82], [-4.75, 11.41, 39.57], [-0.48, 1.17, 39.43], [-7.22, 5.51, 39.28], [-6.99, 8.12, 38.94], [0.55, 4.28, 38.59], [3.44, 5.18, 37.72], [2.35, 7.45, 37.37], [-1.74, 3.96, 37.03], [0.16, 2.19, 36.88], [0.11, 4.16, 36.74], [0.25, 6.08, 36.49], [1.91, 3.75, 35.89], [-5.01, 10.71, 35.72], [-3.16, 11.32, 35.48], [3.14, 6.36, 35.32], [-7.33, 7.53, 34.94], [-0.57, 4.09, 34.71], [-4.9, 10.18, 33.79], [1.87, 6.95, 33.35], [-0.15, 1.82, 33.13], [-2.41, 3.15, 32.91], [-0.48, 3.69, 32.61], [1.27, 4.47, 32.77], [-5.83, 8.32, 31.71], [-5.5, 10.2, 31.99], [2.9, 5.91, 31.44], [-3.78, 10.4, 31.33], [-8.01, 6.94, 31.09], [-0.33, 3.02, 30.88], [-3.18, 3.49, 49.45], [-5.15, 6.33, 49.23], [-2.69, 7.37, 48.94], [-4.88, 8.61, 48.84], [-3.09, 9.05, 48.28], [-1.47, 10.01, 48.62], [0.2, 7.64, 47.57], [-3.88, 3.44, 47.71], [-4.05, 5.41, 47.41], [-2.02, 3.7, 47.2], [-1.89, 6.21, 46.93], [-2.84, 8.51, 46.48], [-4.29, 3.4, 45.61], [-5.45, 5.52, 45.33], [-5.2, 8.31, 44.96], [-3.33, 6.49, 44.81], [-3.38, 8.43, 44.55], [-3.17, 10.34, 44.4], [-1.58, 8.06, 43.8], [0.17, 8.84, 43.55], [-2.27, 3.35, 43.41], [-4.56, 4.55, 43.25], [-2.16, 5.63, 42.91], [-3.98, 8.43, 42.56], [0.22, 8.38, 41.7], [-5.92, 5.08, 41.34], [-3.53, 6.14, 41.01], [-5.82, 7.36, 40.86], [-3.94, 7.97, 40.71], [-2.19, 8.75, 40.46], [-0.58, 6.44, 39.82], [-0.43, 8.36, 39.57], [-4.8, 4.22, 39.43], [-2.9, 2.45, 39.28], [-2.67, 5.07, 38.94], [-3.77, 7.33, 38.59], [-0.88, 8.24, 37.72], [-1.97, 10.51, 37.37], [-6.06, 7.01, 37.03], [-4.16, 5.24, 36.88], [-4.21, 7.22, 36.74], [-4.07, 9.14, 36.49], [-2.44, 6.83, 35.85], [-0.69, 7.64, 35.69], [1.16, 8.23, 35.46], [-1.16, 9.43, 35.32], [-2.95, 4.44, 34.94], [-4.88, 7.2, 34.57], [-0.64, 7.13, 33.77], [-2.4, 10.05, 33.35], [-4.35, 4.98, 33.03], [-6.7, 6.23, 32.88], [-4.79, 6.77, 32.65], [-3.09, 7.64, 32.55], [-1.53, 5.3, 31.79], [-1.18, 7.22, 31.91], [-1.21, 9.12, 31.61], [0.55, 7.32, 31.31], [-3.49, 3.82, 30.99], [-4.61, 5.99, 30.64]], "largest_force_eV_per_A": 0.015}, "notes_on_the_results": {"warnings": ["In the slab of LaTaO₄, the elements' potentials have shifted from the bulk's by amounts that differ by 0.37 eV, and their mean places its edges."]}, "run_times": ["structure search with the learned potential PET-MAD and D3 (186 atoms): 466 s on 16 vCPUs (AMD EPYC).", "r²SCAN+rVV10 potentials and edges of a bulk crystal in our DFT code, 2 runs (2 to 24 atoms): 4 to 8 s each on 16 vCPUs (AMD EPYC).", "HSE06 band edges of a bulk crystal in our DFT code (2 atoms): 8 s on 16 vCPUs (AMD EPYC).", "HSE06 band edges of a bulk crystal in our DFT code (24 atoms): 14 s on 60 vCPUs (AMD EPYC).", "r²SCAN+rVV10 relaxation of a slab in our DFT code, 3 runs (66 to 186 atoms): 57 to 673 s each on 16 vCPUs (AMD EPYC).", "r²SCAN+rVV10 single point of a slab in our DFT code, 3 runs (66 to 186 atoms): 78 to 241 s each on 16 vCPUs (AMD EPYC, Intel Xeon)."]}